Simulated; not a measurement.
{"formula": "KGaH2", "space_group": "Pnma", "property": "orbital make-up of the electronic states", "method": {"name": "r²SCAN, with Löwdin's projections of the states", "program": "our DFT code", "known_error": "In our tests on 61 crystals, our DFT code and VASP agreed within 0.05 eV on a centre and 1 point on a share nine times in ten, but another choice of orbitals often changes a share by 10 to 60% of itself, and typically moves a centre by 0.1 eV, or by 0.3 for an early metal's d and 0.7 for a metal's p."}, "notes": ["Our DFT code projects the states on free atoms' orbitals, made orthogonal by Löwdin's method, and our own script averages over energy, so counts and shares are approximate.", "A shell's centre is the mean energy of the middle 80% of its filled states, over all its element's atoms, and its marks are the means around their 10% and 90% points. Its count includes its share of the bonds, so a formally empty shell has one too.", "Energies are from the valence-band top, and states are counted down to −12 eV, or −17 for K 3p, Ga 4s and Ga 4p. A shell may have gaps between its marks, so its centre is a mean and needn't be a level. Weight in a distant band can pull a mark far out, and the centre too.", "The shares of the highest filled and the lowest empty state are means over any states that are degenerate with them. Those within 0.3 eV can differ, since a flatter band nearby can outweigh that state.", "The rest of the states lies in shells that aren't named, such as most elements' outer s, or in no orbital, as between the atoms. Most metals' empty p shells aren't projected on, so their neighbours' counts and shares take in part of that weight.", "The remaining notes are on the crystal's structure and ground state.", "The gap in r²SCAN is typically 20 to 30% too narrow, by our tests."], "values": {"filled_shells": {"K 3p": {"electrons_per_atom": 6.0, "centre_eV": -14.98, "lower_mark_eV": -15.1, "upper_mark_eV": -14.8}, "Ga 4s": {"electrons_per_atom": 1.0, "centre_eV": -7.17, "lower_mark_eV": -8.7, "upper_mark_eV": -2.6}, "Ga 4p": {"electrons_per_atom": 2.4, "centre_eV": -2.89, "lower_mark_eV": -6.6, "upper_mark_eV": -0.9}, "H 1s": {"electrons_per_atom": 1.2, "centre_eV": -4.22, "lower_mark_eV": -7.6, "upper_mark_eV": -2.2}}, "shares_within_0.3_eV_of_the_valence_band_top_percent": {"Ga 4p": 96, "Ga 4s": 2, "the rest": 2}, "shares_within_0.3_eV_of_the_conduction_band_bottom_percent": {"Ga 4p": 32, "Ga 4s": 24, "H 1s": 8, "the rest": 36}, "shares_of_the_highest_filled_state_percent": {"Ga 4p": 99, "the rest": 1}, "shares_of_the_lowest_empty_state_percent": {"Ga 4s": 44, "Ga 4p": 19, "H 1s": 1, "the rest": 36}}, "structure": {"cell": {"a": 7.185, "b": 4.427, "c": 8.944}, "sites": [["K", "4c", 0.1245, 0.25, 0.1721], ["Ga", "4c", 0.065, 0.25, 0.538], ["H", "4c", 0.1007, 0.25, 0.7191], ["H", "4c", 0.2865, 0.25, 0.4852]], "relaxed_in": "r²SCAN", "starting_structure": "a guess, made by putting other elements into another crystal's structure, and relaxing or resizing it with learned potentials"}, "ground_state": {"method": "r²SCAN", "program": "our DFT code", "energy_above_hull_meV_per_atom": 0, "magnetic_order": "none"}, "notes_on_the_results": {"notes": ["The highest energy at which K 3p holds most of the states is −14.84 eV, with no empty range between that and the next filled states."]}, "run_times": {"this_property": ["Our DFT code, r²SCAN single point with density of states (16 atoms, 72 k-points, 728-point k-mesh for the density of states): 17 s on 16 vCPUs (Intel Xeon)."]}}